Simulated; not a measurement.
{"formula": "ScTa2(P2O7)3", "space_group": "P2_1/c", "property": "Bader charges", "method": {"name": "r²SCAN, with Bader's analysis of the density", "program": "our DFT code", "known_error": "In our tests on over 100 crystals, our DFT code's and VASP's mean charges of an element differed by 0.01 e in the median, and by about 0.3 e at most, in perchlorates, where our DFT code's match a calculation with all the electrons."}, "notes": ["Sites are numbered by element in the order of the structure's list, and are given only where an element's atoms differ by 0.05 e or more.", "A Bader charge is not an oxidation state: in a salt it's usually smaller, and in an alloy it also counts how the atoms share the space.", "Our own script averages the atoms' charges, and gives any maximum of the density on a bond between two like atoms of a non-metal or metalloid to those atoms.", "Electrons between the atoms, as in an electride, count as an atom's unless the density has a maximum there.", "The values leave out spin–orbit coupling.", "The remaining notes are on the crystal's structure and ground state.", "Without a U, r²SCAN can turn an insulating oxide or halide with moments into a metal.", "r²SCAN can give a metal moments that are too large, or that the real one lacks, and can choose the wrong order."], "caution": "The crystal's structure or ground state is in some doubt; see the notes after the results.", "structure": {"cell": {"a": 6.572, "b": 8.053, "c": 16.803, "beta": 111.9}, "sites": [["Sc", "2a", 0, 0, 0], ["Ta", "4e", 0.2958, 0.0215, 0.333], ["P", "4e", 0.1774, 0.6072, 0.337], ["P", "4e", 0.2072, 0.1109, 0.517], ["P", "4e", 0.4561, 0.6067, 0.6677], ["O", "2c", 0, 0, 0.5], ["O", "4e", -0.0098, 0.0709, 0.2529], ["O", "4e", 0.1346, 0.5118, 0.4052], ["O", "4e", 0.1646, 0.2205, 0.0436], ["O", "4e", 0.2031, 0.7064, 0.8539], ["O", "4e", 0.2377, 0.1112, 0.4308], ["O", "4e", 0.2736, 0.6279, 0.5829], ["O", "4e", 0.3722, 0.5733, 0.7399], ["O", "4e", 0.3824, 0.249, 0.3073], ["O", "4e", 0.4086, 0.5562, 0.3337], ["O", "4e", 0.395, 0.0221, 0.5853]], "relaxed_in": "r²SCAN", "starting_structure": "a guess, made by putting other elements into another crystal's structure, and relaxing or resizing it with learned potentials"}, "values": {"mean_charges_e": {"Sc": 2.25, "Ta": 2.99, "P": 3.92, "O": -1.51}, "charges_of_unlike_sites_e": {"O1": -1.63, "O2": -1.48, "O3": -1.53, "O4": -1.53, "O5": -1.48, "O6": -1.47, "O7": -1.52, "O8": -1.47, "O9": -1.49, "O10": -1.61, "O11": -1.49}, "mean_basin_volumes_Å3": {"Sc": 8.3, "Ta": 9.6, "P": 2.8, "O": 16.7}}, "ground_state": {"method": "r²SCAN", "program": "our DFT code", "energy_above_hull_meV_per_atom": 15, "magnetic_order": "ferromagnetic", "kind_of_order_is_decided_in_this_method": false}, "notes_on_the_results": {"notes": ["The basins leave out 4% of the cell, where the density is under 0.001 electrons per bohr³.", "The remaining notes are on the crystal's structure and ground state.", "The magnetic order is undecided, since the lowest states are too close to rank with confidence.", "The ground state's Fermi level lies about 0.3 eV above a gap of about 4.1 eV, with 2 electrons between them for every 60 atoms. A functional without exact exchange, or a high symmetry, can spread out a carrier that the real crystal traps."]}, "run_times": {"this_property": ["Our DFT code, r²SCAN single point with Bader charges (60 atoms, 120 k-points, spin-polarised): 3.9 min on 16 vCPUs (AMD EPYC)."]}}